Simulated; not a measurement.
{"material": "amorphous Si₆₂Al₂₆Y₁₂ oxynitride with 5% N", "family": "silicate, aluminate and oxynitride glasses", "design": {"Al": 26, "Mg": 0, "Sr": 0, "La": 0, "Y": 12, "Sc": 0, "Ta": 0, "Ti": 0, "nitrogen": 5}, "nominal_atomic_percent": {"Si": 22.42, "Al": 9.4, "Y": 4.34, "O": 60.65, "N": 3.19}, "method": "One small cell of this glass, which a learned potential quenched from the melt. r²SCAN in the DFT code relaxed the atoms without spin, in a cell whose volume the potential had set, and HSE06 was run on the result. A gap lies between a cell's highest filled and lowest empty levels at Γ, so tail and defect states count. The formation energy is from the elements' crystals and O₂ and N₂ molecules, with no correction. The quench is many orders of magnitude faster than any real melt's, and the glass has no hydrogen or pores, so a deposited film may be denser or lighter. This composition may crystallise, unmix or lose nitrogen when it is really melted.", "check_against_measurements": "None of these values has been checked against measurements.", "atoms_in_the_cell": {"Al": 8, "N": 2, "O": 49, "Si": 17, "Y": 4}, "shows_crystalline_order": false, "formation_energy_ev_per_atom": -2.978, "r2scan_gap_ev": 4.165, "hse06_gap_ev": 5.258, "relaxation": {"converged": true, "steps": 7, "energy_change_ev": -0.133, "largest_force_left_ev_per_angstrom": 0.055}, "structure_from_the_learned_potential": {"cubic_cell_side_angstrom": 10.309, "positions_angstrom": {"Al": [[3.492, 6.063, 6.917], [0.344, 10.304, 5.232], [2.029, 5.489, 4.039], [5.36, 9.453, 3.384], [4.581, 6.305, 3.966], [8.847, 2.356, 5.088], [6.169, 3.217, 2.119], [0.963, 5.001, 10.24]], "N": [[5.209, 4.519, 1.168], [9.449, 10.244, 6.717]], "O": [[5.197, 7.208, 0.8], [6.998, 7.828, 8.427], [3.812, 2.059, 8.563], [6.972, 5.743, 6.655], [4.798, 7.254, 7.069], [9.849, 7.303, 6.641], [3.318, 5.982, 5.179], [7.9, 3.59, 2.047], [1.004, 3.204, 10.301], [4.902, 0.209, 4.831], [5.103, 9.402, 9.579], [3.11, 3.015, 1.762], [0.659, 8.879, 1.76], [7.697, 9.727, 10.156], [10.241, 1.516, 8.628], [2.152, 7.221, 7.183], [5.836, 2.454, 3.678], [3.854, 4.515, 7.502], [1.17, 6.889, 3.549], [2.038, 0.618, 0.908], [0.734, 9.507, 9.28], [7.02, 9.702, 3.085], [0.518, 5.805, 8.754], [2.822, 8.495, 0.214], [9.718, 1.499, 0.991], [6.026, 1.792, 1.067], [7.952, 3.829, 5.0], [5.04, 2.443, 6.247], [1.355, 3.833, 4.139], [1.032, 5.154, 6.22], [7.616, 8.686, 5.75], [10.113, 2.808, 6.193], [9.993, 1.292, 4.103], [1.749, 9.483, 4.22], [10.015, 5.107, 1.18], [4.523, 9.645, 1.805], [7.52, 5.748, 0.57], [8.739, 3.489, 9.849], [5.729, 5.695, 9.008], [2.428, 2.767, 6.314], [3.411, 5.452, 2.869], [7.358, 1.204, 5.512], [8.439, 6.427, 4.614], [6.756, 10.286, 7.703], [2.592, 5.312, 0.428], [9.803, 8.707, 4.324], [1.56, 10.235, 6.752], [4.558, 8.043, 4.072], [6.038, 5.459, 4.17]], "Si": [[0.726, 6.397, 7.293], [0.834, 8.417, 3.32], [6.16, 6.618, 7.749], [1.136, 3.558, 5.788], [5.913, 5.79, 0.304], [3.548, 4.573, 1.472], [8.905, 7.752, 5.375], [1.509, 9.462, 0.436], [9.961, 2.385, 9.937], [6.682, 9.309, 9.018], [7.34, 5.296, 5.099], [5.716, 1.641, 5.038], [3.8, 2.94, 7.229], [4.411, 8.605, 0.559], [7.803, 10.151, 6.471], [8.546, 4.516, 0.871], [0.358, 0.107, 7.926]], "Y": [[4.043, 1.497, 0.276], [3.329, 8.969, 5.832], [7.765, 0.589, 1.582], [1.085, 2.229, 2.269]]}}, "structure_relaxed_by_dft": {"cubic_cell_side_angstrom": 10.309, "positions_angstrom": {"Al": [[3.47, 6.047, 6.93], [0.337, 10.298, 5.285], [2.023, 5.496, 4.084], [5.392, 9.456, 3.353], [4.585, 6.304, 3.959], [8.849, 2.348, 5.169], [6.181, 3.231, 2.115], [0.971, 5.03, 10.251]], "N": [[5.207, 4.53, 1.169], [9.426, 10.266, 6.762]], "O": [[5.222, 7.217, 0.8], [6.988, 7.813, 8.416], [3.797, 2.026, 8.536], [6.959, 5.735, 6.652], [4.785, 7.243, 7.051], [9.86, 7.304, 6.621], [3.329, 6.031, 5.187], [7.9, 3.615, 2.021], [1.039, 3.232, 0.02], [4.898, 0.198, 4.814], [5.072, 9.382, 9.549], [3.12, 3.014, 1.758], [0.672, 8.867, 1.781], [7.672, 9.752, 10.08], [0.016, 1.536, 8.647], [2.156, 7.246, 7.19], [5.832, 2.446, 3.665], [3.805, 4.498, 7.52], [1.178, 6.898, 3.572], [2.068, 0.589, 0.932], [0.734, 9.491, 9.31], [7.036, 9.74, 3.07], [0.525, 5.81, 8.742], [2.821, 8.459, 0.231], [9.753, 1.514, 0.994], [6.019, 1.813, 1.058], [7.933, 3.805, 5.008], [5.018, 2.45, 6.224], [1.341, 3.841, 4.148], [1.095, 5.174, 6.22], [7.628, 8.669, 5.758], [10.09, 2.881, 6.251], [10.014, 1.303, 4.174], [1.74, 9.478, 4.249], [10.006, 5.158, 1.167], [4.557, 9.647, 1.773], [7.517, 5.742, 0.501], [8.782, 3.493, 9.851], [5.67, 5.702, 8.992], [2.402, 2.743, 6.309], [3.399, 5.431, 2.894], [7.349, 1.184, 5.51], [8.438, 6.394, 4.613], [6.678, 10.25, 7.653], [2.599, 5.346, 0.444], [9.786, 8.71, 4.325], [1.549, 10.224, 6.774], [4.568, 8.053, 4.053], [6.038, 5.449, 4.16]], "Si": [[0.738, 6.409, 7.289], [0.826, 8.415, 3.343], [6.146, 6.611, 7.74], [1.119, 3.572, 5.793], [5.911, 5.787, 0.286], [3.55, 4.579, 1.476], [8.901, 7.727, 5.361], [1.524, 9.443, 0.455], [10.004, 2.409, 9.948], [6.643, 9.294, 8.987], [7.329, 5.275, 5.105], [5.707, 1.636, 5.021], [3.778, 2.92, 7.213], [4.415, 8.597, 0.551], [7.784, 10.136, 6.478], [8.553, 4.533, 0.848], [0.358, 0.107, 7.958]], "Y": [[4.061, 1.506, 0.26], [3.367, 8.919, 5.815], [7.754, 0.597, 1.522], [1.11, 2.196, 2.261]]}}, "run_times": ["a learned potential's quench at 7 K/ps in LAMMPS, 4 melts to a run, 4 runs (401 atoms): 3,247 to 4,013 s each on 4 vCPUs (AMD EPYC, Intel Xeon).", "a learned potential's quench of 6 small cells in LAMMPS (80 atoms): 170 s on 4 vCPUs (AMD EPYC).", "r²SCAN relaxation, 6 runs (78 to 80 atoms): 29 to 60 s each on 16 vCPUs (AMD EPYC, Intel Xeon).", "r²SCAN single point, 6 runs (78 to 80 atoms): 8 to 23 s each on 16 vCPUs (Intel Xeon).", "HSE06 single point, 6 runs (78 to 80 atoms): 16 to 35 s each on 16 vCPUs (AMD EPYC, Intel Xeon)."]}